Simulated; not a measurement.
{"reaction": "NiCl2 + Zn(C2H5)2 → Ni(C2H5)Cl + Zn(C2H5)Cl", "what": "Exchange of ligands in the gas: Cl on Ni changes places with C2H5 on the Zn of Zn(C2H5)2.", "about": "One reaction of two uncharged molecules in the gas. The first is a precursor for atomic layer or chemical vapour deposition, a fragment of one or the product of its earlier exchanges, and the other a co-reactant, etchant, by-product or radical that it may meet. Such reactions run where doses overlap, and are only analogues of those on a surface. The reaction was listed by rule, so the same pair may react faster in another way, and its molecules may never have been made. Each is taken as a monomer, though some, such as BH3 and many of Al's, dimerise. Formulas show which atoms are joined, and no multiple bonds.", "method": {"program": "PySCF 2.15.1, in Gaussian basis sets with density fitting. Elements beyond Kr have scalar-relativistic core potentials, and lighter ones no relativity.", "search": "The learned potential OrbMol-v2 searched each molecule's shapes, conformers and spins. It sought the path from random guesses with the bonds half made, and by drawing the free molecules together, and followed each saddle down on both sides. Isomers of one complex are taken to interconvert freely.", "structures": "The lowest few forms of each molecule and the lowest path's saddles were relaxed in ωB97X-D3(BJ), in def2-TZVP with def2-SVP on C and H. So were that path's intermediates, and the reactants' complex and the deepest one where the potential binds them by over 34 kJ/mol, in one whole spin. That functional also gave the harmonic vibrations (by finite differences), the dipoles, the Mayer bond orders and the Hirshfeld charges, whose free atoms are spherical, spin-restricted Hartree–Fock ones.", "energies": "Single points on those structures in def2-TZVPD, with no counterpoise correction. ωB97M-V is the main method, and each molecule has the spin that is lowest in it. Open shells are unrestricted, and so is a singlet saddle, pair's complex or molecule with a partly filled d shell, where ωB97X-D3(BJ) finds that lower. Those states were tested for stability only in that functional, from which the others start. The d⁰ molecules of Cr, Ru and Os were tested too, unless a doubt says otherwise, but are taken as open shells only where all four functionals prefer that by 8 kJ/mol or more, since exact exchange favours it. Other singlet molecules are restricted and untested. r²SCAN has no exact exchange, and usually puts barriers too low. Spin–orbit coupling is left out, but for the levels of free O, OH and halogen atoms, which are from separate first-order PBE0 runs in our DFT code.", "CCSD(T)": "On restricted Hartree–Fock orbitals with a frozen core, in def2-TZVPP, plus MP2's change on going to def2-QZVPP. It isn't extrapolated to a complete basis. Transition metals' outer s and p shells, and the d shells of Ga to Br and In to I, are correlated in these valence bases with no counterpoise correction, which overbinds their saddles and complexes (by up to 26 kJ/mol, or 39%, in a few tests in MP2).", "thermal_terms": "Ideal gases at 1 bar, of rigid rotors with unscaled harmonic vibrations, each in one conformer. The entropy of modes under about 100 cm⁻¹ is damped by Grimme's formula. All the methods share these terms.", "rates": "Transition-state theory from the free reactants over each saddle, with Eckart's tunnelling. That is in series with their meeting, as hard spheres 5 Å across, and with the products' parting, by detailed balance with such a meeting (or for a single product, with its falling apart at kT/h). They're forward rates, in the limit of high pressure, with any complex in a steady state. An error of 10 kJ/mol changes one eightfold at 300 °C. The shared entropies' error can be tenfold too, and isn't in the spread."}, "known_errors": ["Against measurements on small molecules, ωB97M-V missed three of our five marks. Its reaction enthalpies are off by 7 kJ/mol on average (8%) in 27 cases with no transition metal, which passed, and by 20 (24%) in 14 with one, which missed. Its 16 rates of abstraction are off threefold on average, which passed. Its 12 other rates are off twentyfold, and their changes between like cases by 106%, which missed. The worst are its only two of transition metals: Ti(NMe2)4 with NH3 is ten million times too slow, for no known reason, and Fe(CO)4 with H2, which changes spin, 20,000 times too fast. Its 20 activation energies are off by 7 kJ/mol (42%), which missed. In that order CCSD(T), which lacks that Ti case, is off by 6%, 16%, elevenfold, eightfold and 21%. Four more cases have no calculated rate. Nearly all the rates are of silanes and germanes, and none is of Mo, W, Ru, Rh or Ir, nor of an exchange between centres, a silylation, an addition to an oxo or a transfer of O.", "In 47 random cases with a rate, most of them small, a separate search from other random starts gave one over ten times higher in 1 (2%), by 300,000 times, and over ten times lower in 2.", "DFT refines only the potential's lowest saddle for a stage, unless that fails. "], "molecules": {"NiCl2": {"spin": "triplet", "reacting_bonds": ["Ni–Cl 2.07 Å, order 1.15"], "charges_e": ["Ni +0.41"], "dipole_D": 0.01, "symmetry_number": 2}, "Zn(C2H5)2": {"spin": "singlet", "reacting_bonds": ["Zn–C 1.96 Å, order 0.97"], "charges_e": ["Zn +0.48"], "dipole_D": 0.13, "symmetry_number": 2}, "Ni(C2H5)Cl": {"spin": "singlet", "other_spins_over_it_kJ_mol": {"triplet": {"ωB97M-V": 4.6, "PW6B95-D3(BJ)": 9.3, "PBE0-D3(BJ)": -0.2, "r²SCAN-D4": 29.1}}, "reacting_bonds": ["Ni–C 1.84 Å, order 1.03"], "charges_e": ["Ni +0.14"], "dipole_D": 5.79, "symmetry_number": 1}, "Zn(C2H5)Cl": {"spin": "singlet", "reacting_bonds": ["Zn–Cl 2.11 Å, order 1.02"], "charges_e": ["Zn +0.50"], "dipole_D": 2.61, "symmetry_number": 1}}, "reaction_enthalpy_at_298_K_kJ_mol": {"ωB97M-V": -14.9, "PW6B95-D3(BJ)": -20.9, "PBE0-D3(BJ)": -13.2, "r²SCAN-D4": -37.9, "CCSD(T)": -71.3, "range": "58.1 kJ/mol, 184% of their mean size", "signs": "agree"}, "of_which_zero_point_kJ_mol": 1.1, "reaction_entropy_at_298_K_J_mol_K": -8.1, "ωB97M-V_reaction_free_energy_at_1_bar_kJ_mol": {"100 °C": -12.5, "200 °C": -12.6, "300 °C": -12.7, "400 °C": -12.9}, "paths": [{"whole_spin": "singlet", "tries": 80, "path": "The lowest found. A lower one may exist.", "stages": [{"no_saddle_in_DFT": "On the potential the free reactants can fall together into the products' complex with no barrier. ωB97X-D3(BJ) single points at 19 places on that approach, from +59 to -111 kJ/mol over those molecules in their lowest spins, rise by 6 kJ/mol, so there may be a barrier of up to about that, but a search from their top found no saddle of this reaction."}]}, {"whole_spin": "triplet", "tries": 88, "path": "The lowest found. A lower one may exist.", "stages": [{"no_barrier": "On the potential the free reactants can fall together into the products' complex with no barrier. ωB97X-D3(BJ) single points at 22 places on that approach, from -14 to -163 kJ/mol over those molecules in their lowest spins, show none over 4 kJ/mol, though one between two of them wouldn't show, and that functional and basis tend to bind more than ωB97M-V does."}], "lowest_complexes_found": [{"what": "the products' complex", "enthalpy_over_the_free_reactants_at_298_K_kJ_mol": {"ωB97M-V": -134.5, "PW6B95-D3(BJ)": -136.5, "PBE0-D3(BJ)": -139.3, "r²SCAN-D4": -139.3, "range": "4.8 kJ/mol, 3% of their mean size", "signs": "agree"}, "entropy_at_298_K_J_mol_K": -137.0, "parting": ["Ni–Cl 2.28 Å, order 0.55", "Zn–C 4.58 Å, order 0.00"], "forming": ["Ni–C 1.94 Å, order 1.01", "Zn–Cl 2.31 Å, order 0.55"], "other_bonds_between_the_two": ["Cl–Zn 2.33 Å, order 0.52"], "charge_on_the_first_reactants_atoms_e": -0.13, "spin_on_them": 1.73}, {"what": "the reactants' complex", "enthalpy_over_the_free_reactants_at_298_K_kJ_mol": {"ωB97M-V": -30.2, "PW6B95-D3(BJ)": -40.2, "PBE0-D3(BJ)": -32.0, "r²SCAN-D4": -20.0, "range": "20.2 kJ/mol, 66% of their mean size", "signs": "agree"}, "entropy_at_298_K_J_mol_K": -132.9, "parting": ["Ni–Cl 2.19 Å, order 0.62", "Zn–C 2.38 Å, order 0.33"], "forming": ["Ni–C 3.95 Å, order 0.00", "Zn–Cl 2.41 Å, order 0.45"], "other_bonds_between_the_two": ["Cl–Zn 2.41 Å, order 0.45"], "charge_on_the_first_reactants_atoms_e": -0.3, "spin_on_them": 1.03}]}], "rates": {"whole_spin": "singlet", "no_saddle": "The methods enter only by the reaction's free energy, so their agreement says nothing of the rate's error.", "°C": [100, 200, 300, 400], "log10_rate_constant_cm3_per_molecule_and_s": {"ωB97M-V": [-9.6, -9.5, -9.5, -9.5], "PW6B95-D3(BJ)": [-9.6, -9.5, -9.5, -9.4], "PBE0-D3(BJ)": [-9.6, -9.5, -9.5, -9.5], "r²SCAN-D4": [-9.6, -9.5, -9.5, -9.4], "CCSD(T)": [-9.6, -9.5, -9.5, -9.4], "range": [0.0, 0.0, 0.0, 0.1]}, "ωB97M-V_log10_chance_per_collision": [0.0, 0.0, 0.0, 0.0], "ωB97M-V_limited_at_300_°C_by": "the reactants' meeting, so this is only a ceiling, and the need to line up can make the real rate far lower"}, "doubts": ["Some of these results are doubtful; see the notes after them."], "notes_on_the_results": {"doubts": ["CCSD(T) is unsure for Ni(C2H5)Cl, whose T1 diagnostic is 0.057.", "A stage of the singlet path has no saddle in DFT, and its rate takes that stage to be no bottleneck.", "The rate is the singlet path's, which the reactants in their lowest spins can reach only by a change of spin. That crossing wasn't calculated, and can make it far slower.", "At 100 °C and 1 bar a complex's free energy in ωB97M-V is 70 kJ/mol under both the free reactants' and the products'. So once collisions have cooled it the pair can be held there, and the products may come far more slowly than this rate, which counts only free reactants."]}, "run_times": ["search over shapes, conformers and spins, with the learned potential OrbMol-v2, 4 runs (3 to 15 atoms): 12 to 40 s each on 4 vCPUs (AMD EPYC, Intel Xeon).", "ωB97X-D3(BJ) relaxations and vibrations, and single points in four functionals, in PySCF (3 atoms): 596 s on 16 vCPUs (AMD EPYC).", "ωB97X-D3(BJ) relaxations and vibrations, and single points in four functionals, in PySCF, 2 runs (9 to 15 atoms): 303 to 1,030 s each on 8 vCPUs (AMD EPYC, Intel Xeon).", "ωB97X-D3(BJ) relaxations and vibrations, and single points in four functionals, in PySCF (9 atoms): 205 s on 4 vCPUs (AMD EPYC).", "search for a reaction's path, with the learned potential OrbMol-v2, 2 runs (18 atoms): 417 to 722 s each on 16 vCPUs (AMD EPYC, Intel Xeon).", "ωB97X-D3(BJ) single points along a path, and a saddle search from its top, in PySCF (18 atoms): 20,513 s on 8 vCPUs (Intel Xeon).", "ωB97X-D3(BJ) single points along a path, in PySCF (18 atoms): 8,074 s on 8 vCPUs (AMD EPYC).", "ωB97X-D3(BJ) relaxation of a complex, its vibrations, and single points in four functionals, in PySCF, 2 runs (18 atoms): 3,898 to 4,710 s each on 8 vCPUs (AMD EPYC).", "CCSD(T) in a triple-zeta basis, and MP2 in that and a quadruple-zeta one, in PySCF, 3 runs (3 to 9 atoms): 350 to 669 s each on 8 vCPUs (AMD EPYC, Intel Xeon).", "CCSD(T) in a triple-zeta basis, and MP2 in that and a quadruple-zeta one, in PySCF (15 atoms): 1,568 s on 16 vCPUs (AMD EPYC)."]}